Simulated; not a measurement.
{"reaction": "ScBr3 + GeH3 → ScBr2 + GeH3Br", "what": "Abstraction in the gas: GeH3 takes Br from Sc.", "about": "One reaction of two uncharged molecules in the gas. The first is a precursor for atomic layer or chemical vapour deposition, a fragment of one or the product of its earlier exchanges, and the other a co-reactant, etchant, by-product or radical that it may meet. Such reactions run where doses overlap, and are only analogues of those on a surface. The reaction was listed by rule, so the same pair may react faster in another way, and its molecules may never have been made. Each is taken as a monomer, though some, such as BH3 and many of Al's, dimerise. Formulas show which atoms are joined, and no multiple bonds.", "method": {"program": "PySCF 2.15.1, in Gaussian basis sets with density fitting. Elements beyond Kr have scalar-relativistic core potentials, and lighter ones no relativity.", "search": "The learned potential OrbMol-v2 searched each molecule's shapes, conformers and spins. It sought the path from random guesses with the bonds half made, and by drawing the free molecules together, and followed each saddle down on both sides. Isomers of one complex are taken to interconvert freely.", "structures": "The lowest few forms of each molecule and the lowest path's saddles were relaxed in ωB97X-D3(BJ), in def2-TZVP with def2-SVP on C and H. So were that path's intermediates, and the reactants' complex and the deepest one where the potential binds them by over 34 kJ/mol, in one whole spin. That functional also gave the harmonic vibrations (by finite differences), the dipoles, the Mayer bond orders and the Hirshfeld charges, whose free atoms are spherical, spin-restricted Hartree–Fock ones.", "energies": "Single points on those structures in def2-TZVPD, with no counterpoise correction. ωB97M-V is the main method, and each molecule has the spin that is lowest in it. Open shells are unrestricted, and so is a singlet saddle, pair's complex or molecule with a partly filled d shell, where ωB97X-D3(BJ) finds that lower. Those states were tested for stability only in that functional, from which the others start. The d⁰ molecules of Cr, Ru and Os were tested too, unless a doubt says otherwise, but are taken as open shells only where all four functionals prefer that by 8 kJ/mol or more, since exact exchange favours it. Other singlet molecules are restricted and untested. r²SCAN has no exact exchange, and usually puts barriers too low. Spin–orbit coupling is left out, but for the levels of free O, OH and halogen atoms, which are from separate first-order PBE0 runs in our DFT code.", "CCSD(T)": "On restricted Hartree–Fock orbitals with a frozen core, in def2-TZVPP, plus MP2's change on going to def2-QZVPP. It isn't extrapolated to a complete basis. Transition metals' outer s and p shells, and the d shells of Ga to Br and In to I, are correlated in these valence bases with no counterpoise correction, which overbinds their saddles and complexes (by up to 26 kJ/mol, or 39%, in a few tests in MP2).", "thermal_terms": "Ideal gases at 1 bar, of rigid rotors with unscaled harmonic vibrations, each in one conformer. The entropy of modes under about 100 cm⁻¹ is damped by Grimme's formula. All the methods share these terms.", "rates": "Transition-state theory from the free reactants over each saddle, with Eckart's tunnelling. That is in series with their meeting, as hard spheres 5 Å across, and with the products' parting, by detailed balance with such a meeting (or for a single product, with its falling apart at kT/h). They're forward rates, in the limit of high pressure, with any complex in a steady state. An error of 10 kJ/mol changes one eightfold at 300 °C. The shared entropies' error can be tenfold too, and isn't in the spread."}, "known_errors": ["Against measurements on small molecules, ωB97M-V missed three of our five marks. Its reaction enthalpies are off by 7 kJ/mol on average (8%) in 27 cases with no transition metal, which passed, and by 20 (24%) in 14 with one, which missed. Its 16 rates of abstraction are off threefold on average, which passed. Its 12 other rates are off twentyfold, and their changes between like cases by 106%, which missed. The worst are its only two of transition metals: Ti(NMe2)4 with NH3 is ten million times too slow, for no known reason, and Fe(CO)4 with H2, which changes spin, 20,000 times too fast. Its 20 activation energies are off by 7 kJ/mol (42%), which missed. In that order CCSD(T), which lacks that Ti case, is off by 6%, 16%, elevenfold, eightfold and 21%. Four more cases have no calculated rate. Nearly all the rates are of silanes and germanes, and none is of Mo, W, Ru, Rh or Ir, nor of an exchange between centres, a silylation, an addition to an oxo or a transfer of O.", "In 47 random cases with a rate, most of them small, a separate search from other random starts gave one over ten times higher in 1 (2%), by 300,000 times, and over ten times lower in 2.", "DFT refines only the potential's lowest saddle for a stage, unless that fails. "], "molecules": {"ScBr3": {"spin": "singlet", "reacting_bonds": ["Sc–Br 2.41 Å, order 1.12"], "charges_e": ["Sc +0.59"], "dipole_D": 0.01, "symmetry_number": 6}, "GeH3": {"spin": "doublet", "dipole_D": 0.02, "symmetry_number": 3}, "ScBr2": {"spin": "doublet", "charges_e": ["Sc +0.60"], "dipole_D": 0.17, "symmetry_number": 2}, "GeH3Br": {"spin": "singlet", "reacting_bonds": ["Ge–Br 2.30 Å, order 1.01"], "charges_e": ["Ge +0.30"], "dipole_D": 1.96, "symmetry_number": 3}}, "reaction_enthalpy_at_298_K_kJ_mol": {"ωB97M-V": 61.0, "PW6B95-D3(BJ)": 72.5, "PBE0-D3(BJ)": 77.3, "r²SCAN-D4": 106.6, "CCSD(T)": 95.3, "range": "45.6 kJ/mol, 55% of their mean size", "signs": "agree"}, "of_which_zero_point_kJ_mol": 7.5, "reaction_entropy_at_298_K_J_mol_K": -3.7, "ωB97M-V_reaction_free_energy_at_1_bar_kJ_mol": {"100 °C": 62.2, "200 °C": 62.3, "300 °C": 62.3, "400 °C": 62.3}, "paths": [{"whole_spin": "doublet", "tries": 336, "path": "The lowest found. A lower one may exist.", "stages": [{"saddle_between": "the reactants' complex and the products' complex, by descents in DFT", "imaginary_mode_cm-1": "91i", "enthalpy_over_the_free_reactants_at_298_K_kJ_mol": {"ωB97M-V": -10.1, "PW6B95-D3(BJ)": -6.6, "PBE0-D3(BJ)": -3.9, "r²SCAN-D4": 14.1, "CCSD(T)": 2.9, "range": "24.2 kJ/mol, of values near zero", "signs": "differ"}, "of_which_zero_point_kJ_mol": 10.0, "entropy_at_298_K_J_mol_K": -147.6, "parting": ["Sc–Br 2.72 Å, order 0.39"], "forming": ["Ge–Br 2.36 Å, order 0.82"], "charge_on_the_first_reactants_atoms_e": -0.31, "spin_on_them": 0.96, "structure_Å": "Sc 0.00 0.00 0.00; Br -2.12 1.06 -0.81; Br 1.85 -1.55 -0.58; Br 0.17 1.11 2.48; Ge 0.15 3.12 1.25; H 0.61 2.66 -0.14; H 1.20 3.98 1.95; H -1.27 3.64 1.31"}], "lowest_complexes_found": [{"what": "the reactants' complex", "enthalpy_over_the_free_reactants_at_298_K_kJ_mol": {"ωB97M-V": -46.2, "PW6B95-D3(BJ)": -57.2, "PBE0-D3(BJ)": -57.5, "r²SCAN-D4": -54.5, "range": "11.3 kJ/mol, 21% of their mean size", "signs": "agree"}, "entropy_at_298_K_J_mol_K": -132.6, "parting": ["Sc–Br 2.43 Å, order 1.06"], "forming": ["Ge–Br 3.66 Å, order 0.00"], "other_bonds_between_the_two": ["Sc–Ge 2.88 Å, order 0.47"], "charge_on_the_first_reactants_atoms_e": -0.21, "spin_on_them": 0.36}]}], "rates": {"°C": [100, 200, 300, 400], "log10_rate_constant_cm3_per_molecule_and_s": {"ωB97M-V": [-18.3, -16.5, -15.2, -14.4], "PW6B95-D3(BJ)": [-19.9, -17.7, -16.3, -15.2], "PBE0-D3(BJ)": [-20.6, -18.3, -16.7, -15.6], "r²SCAN-D4": [-24.7, -21.5, -19.4, -17.9], "CCSD(T)": [-23.1, -20.2, -18.3, -17.0], "range": [6.4, 5.0, 4.2, 3.5]}, "ωB97M-V_log10_chance_per_collision": [-8.8, -7.0, -5.8, -4.9], "ωB97M-V_limited_at_300_°C_by": "the products' parting, so this is only a ceiling, and the need to line up can make the real rate far lower", "ωB97M-V_tunnelling_factor_at_the_highest_saddle": [1.0, 1.0, 1.0, 1.0]}, "doubts": ["Some of these results are doubtful; see the notes after them."], "notes_on_the_results": {"doubts": ["DFT didn't confirm the potential's lowest saddle for a stage of the doublet path, so the one given is from its next, which was up to 39 kJ/mol higher.", "Its highest saddle lies below the free reactants in electronic energy, where transition-state theory overstates the rate. No barrier was sought on the way into the complex before it."]}, "run_times": ["search over shapes, conformers and spins, with the learned potential OrbMol-v2, 4 runs (3 to 5 atoms): 11 to 17 s each on 4 vCPUs (AMD EPYC, Intel Xeon).", "ωB97X-D3(BJ) relaxations and vibrations, and single points in four functionals, in PySCF (4 atoms): 132 s on 8 vCPUs (AMD EPYC).", "ωB97X-D3(BJ) relaxations and vibrations, and single points in four functionals, in PySCF, 2 runs (4 to 5 atoms): 32 to 64 s each on 4 vCPUs (AMD EPYC).", "ωB97X-D3(BJ) relaxations and vibrations, and single points in four functionals, in PySCF (3 atoms): 122 s on 16 vCPUs (AMD EPYC).", "search for a reaction's path, with the learned potential OrbMol-v2, 2 runs (8 atoms): 157 to 293 s each on 16 vCPUs (Intel Xeon).", "ωB97X-D3(BJ) saddle search and vibrations, and single points in four functionals, in PySCF (8 atoms): 12,800 s on 8 vCPUs (AMD EPYC).", "ωB97X-D3(BJ) relaxation of a complex, its vibrations, and single points in four functionals, in PySCF (8 atoms): 962 s on 8 vCPUs (AMD EPYC).", "CCSD(T) in a triple-zeta basis, and MP2 in that and a quadruple-zeta one, in PySCF (8 atoms): 11,479 s on 32 vCPUs (Intel Xeon).", "CCSD(T) in a triple-zeta basis, and MP2 in that and a quadruple-zeta one, in PySCF, 2 runs (3 to 4 atoms): 346 to 535 s each on 8 vCPUs (AMD EPYC).", "CCSD(T) in a triple-zeta basis, and MP2 in that and a quadruple-zeta one, in PySCF, 2 runs (4 to 5 atoms): 65 to 83 s each on 4 vCPUs (AMD EPYC, Intel Xeon)."]}